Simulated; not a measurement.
{"formula": "TaNiS5", "space_group": "Cmcm", "property": "magnetic ground state among collinear orders", "method": {"name": "r²SCAN+rVV10", "program": "dft", "known_error": "On metals of V to Ni other than oxides and halides in our tests, it told rightly whether a magnet has a net moment or is an antiferromagnet in 82 of 96, made strong magnets' net moments 14% too large on average, and gave moments to 13 of 22 that have no magnetic order. Its competing phases and elements may have used any of our builds. Put on one zero, their energies agreed within 0.13 meV per atom in nine of ten, but about one magnetic run in fifty ended in another state."}, "notes": ["The values leave out spin–orbit coupling."], "structure": {"cell": {"a": 3.301, "b": 12.06, "c": 13.012}, "sites": [["Ni", "4a", 0, 0, 0], ["Ta", "4c", 0, 0.4976, 0.25], ["S", "4c", 0, 0.8445, 0.25], ["S", "8f", 0, 0.1032, 0.1437], ["S", "8f", 0, 0.3995, 0.0739]], "relaxed_in": "r²SCAN+rVV10", "starting_structure": "a guess, made by putting other elements into another crystal's structure, and relaxing or resizing it with learned potentials"}, "values": {"magnetic_order": "none", "kind_of_order_is_decided_in_this_method": true, "net_moment_μB_per_formula_unit": 0.0}, "ground_state": {"method": "r²SCAN+rVV10", "program": "dft", "energy_above_hull_meV_per_atom": 83}, "notes_on_the_results": {"notes": ["No lower state came from starting with parallel or opposed spins."]}}